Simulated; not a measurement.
{"reaction": "Ni(PF3)3 + NH3 → NiH(NH2)(PF3)3", "what": "Oxidative addition in the gas: the metal inserts into the N–H bond of NH3.", "about": "One reaction of two uncharged molecules in the gas. The first is a precursor for atomic layer or chemical vapour deposition, a fragment of one or the product of its earlier exchanges, and the other a co-reactant, etchant, by-product or radical that it may meet. Such reactions run where doses overlap, and are only analogues of those on a surface. The reaction was listed by rule, so the same pair may react faster in another way, and its molecules may never have been made. Each is taken as a monomer, though some, such as BH3 and many of Al's, dimerise. Formulas show which atoms are joined, and no multiple bonds.", "method": {"program": "PySCF 2.15.1, in Gaussian basis sets with density fitting. Elements beyond Kr have scalar-relativistic core potentials, and lighter ones no relativity.", "search": "The learned potential OrbMol-v2 searched each molecule's shapes, conformers and spins. It sought the path from random guesses with the bonds half made, and by drawing the free molecules together, and followed each saddle down on both sides. Isomers of one complex are taken to interconvert freely.", "structures": "The lowest few forms of each molecule and the lowest path's saddles were relaxed in ωB97X-D3(BJ), in def2-TZVP with def2-SVP on C and H. So were that path's intermediates, and the reactants' complex and the deepest one where the potential binds them by over 34 kJ/mol, in one whole spin. That functional also gave the harmonic vibrations (by finite differences), the dipoles, the Mayer bond orders and the Hirshfeld charges, whose free atoms are spherical, spin-restricted Hartree–Fock ones.", "energies": "Single points on those structures in def2-TZVPD, with no counterpoise correction. ωB97M-V is the main method, and each molecule has the spin that is lowest in it. Open shells are unrestricted, and so is a singlet saddle, pair's complex or molecule with a partly filled d shell, where ωB97X-D3(BJ) finds that lower. Those states were tested for stability only in that functional, from which the others start. The d⁰ molecules of Cr, Ru and Os were tested too, unless a doubt says otherwise, but are taken as open shells only where all four functionals prefer that by 8 kJ/mol or more, since exact exchange favours it. Other singlet molecules are restricted and untested. r²SCAN has no exact exchange, and usually puts barriers too low. Spin–orbit coupling is left out, but for the levels of free O, OH and halogen atoms, which are from separate first-order PBE0 runs in our DFT code.", "thermal_terms": "Ideal gases at 1 bar, of rigid rotors with unscaled harmonic vibrations, each in one conformer. The entropy of modes under about 100 cm⁻¹ is damped by Grimme's formula. All the methods share these terms.", "rates": "Transition-state theory from the free reactants over each saddle, with Eckart's tunnelling. That is in series with their meeting, as hard spheres 5 Å across, and with the products' parting, by detailed balance with such a meeting (or for a single product, with its falling apart at kT/h). They're forward rates, in the limit of high pressure, with any complex in a steady state. An error of 10 kJ/mol changes one eightfold at 300 °C. The shared entropies' error can be tenfold too, and isn't in the spread."}, "known_errors": ["Against measurements on small molecules, ωB97M-V missed three of our five marks. Its reaction enthalpies are off by 7 kJ/mol on average (8%) in 27 cases with no transition metal, which passed, and by 20 (24%) in 14 with one, which missed. Its 16 rates of abstraction are off threefold on average, which passed. Its 12 other rates are off twentyfold, and their changes between like cases by 106%, which missed. The worst are its only two of transition metals: Ti(NMe2)4 with NH3 is ten million times too slow, for no known reason, and Fe(CO)4 with H2, which changes spin, 20,000 times too fast. Its 20 activation energies are off by 7 kJ/mol (42%), which missed. In that order CCSD(T), which lacks that Ti case, is off by 6%, 16%, elevenfold, eightfold and 21%. Four more cases have no calculated rate. Nearly all the rates are of silanes and germanes, and none is of Mo, W, Ru, Rh or Ir, nor of an exchange between centres, a silylation, an addition to an oxo or a transfer of O.", "In 47 random cases with a rate, most of them small, a separate search from other random starts gave one over ten times higher in 1 (2%), by 300,000 times, and over ten times lower in 2.", "DFT refines only the potential's lowest saddle for a stage, unless that fails. "], "caution": "Some of these results are doubtful; see the notes after them.", "molecules": {"Ni(PF3)3": {"spin": "singlet", "dipole_D": 0.12, "symmetry_number": 6}, "NH3": {"spin": "singlet", "reacting_bonds": ["N–H 1.01 Å, order 1.00"], "charges_e": ["N -0.33"], "dipole_D": 1.7, "symmetry_number": 3}, "NiH(NH2)(PF3)3": {"spin": "triplet", "reacting_bonds": ["Ni–N 1.85 Å, order 0.96", "Ni–H 1.61 Å, order 0.61"], "charges_e": ["Ni -0.04"], "dipole_D": 1.43, "symmetry_number": 1}}, "the_parted_bond_in_the_product": "N–H 3.27 Å, order 0.00", "reaction_enthalpy_at_298_K_kJ_mol": {"ωB97M-V": 185.9, "PW6B95-D3(BJ)": 181.4, "PBE0-D3(BJ)": 176.1, "r²SCAN-D4": 168.4, "range": "17.5 kJ/mol, 10% of their mean size", "signs": "agree"}, "of_which_zero_point_kJ_mol": -9.5, "reaction_entropy_at_298_K_J_mol_K": -123.0, "ωB97M-V_reaction_free_energy_at_1_bar_kJ_mol": {"100 °C": 232.2, "200 °C": 244.8, "300 °C": 257.1, "400 °C": 269.2}, "paths": [{"whole_spin": "singlet", "tries": 240, "path": "None was found, which doesn't show that the reaction is slow.", "lowest_complexes_found": [{"what": "the reactants' complex", "enthalpy_over_the_free_reactants_at_298_K_kJ_mol": {"ωB97M-V": -95.6, "PW6B95-D3(BJ)": -87.7, "PBE0-D3(BJ)": -97.4, "r²SCAN-D4": -113.2, "range": "25.5 kJ/mol, 26% of their mean size", "signs": "agree"}, "entropy_at_298_K_J_mol_K": -148.7, "parting": ["N–H 1.01 Å, order 0.98"], "forming": ["Ni–N 2.08 Å, order 0.37", "Ni–H 2.62 Å, order 0.00"], "charge_on_the_first_reactants_atoms_e": -0.26}]}, {"whole_spin": "triplet", "tries": 128, "path": "The lowest found. A lower one may exist.", "stages": [{"imaginary_mode_cm-1": "1324i", "enthalpy_over_the_free_reactants_at_298_K_kJ_mol": {"ωB97M-V": 268.9, "PW6B95-D3(BJ)": 257.8, "PBE0-D3(BJ)": 249.4, "r²SCAN-D4": 240.1, "range": "28.8 kJ/mol, 11% of their mean size", "signs": "agree"}, "of_which_zero_point_kJ_mol": -15.7, "entropy_at_298_K_J_mol_K": -128.8, "parting": ["N–H 1.55 Å, order 0.29"], "forming": ["Ni–N 2.03 Å, order 0.50", "Ni–H 1.67 Å, order 0.47"], "other_bonds_between_the_two": ["P–H 2.94 Å, order 0.13"], "charge_on_the_first_reactants_atoms_e": 0.07, "spin_on_them": 1.27, "structure_Å": "Ni 0.00 0.00 0.00; F -3.19 0.36 -0.41; P -2.08 -0.61 0.11; F -2.54 -1.92 -0.61; F -2.70 -0.90 1.52; F 2.77 -0.81 1.46; P 1.51 0.10 1.55; F 1.10 -0.24 3.02; F 2.21 1.47 1.85; F 2.25 -1.54 -1.62; P 0.79 -1.74 -1.10; F 0.93 -3.25 -0.67; F 0.07 -1.99 -2.47; N -0.39 1.99 -0.05; H 0.25 1.15 -1.18; H -1.21 2.41 -0.46; H 0.29 2.72 0.16"}]}], "rates": {"whole_spin": "triplet", "caution": "The singlet path has no rate, and may lie lower, so the real rate may be far higher than the one given.", "°C": [100, 200, 300, 400], "log10_rate_constant_cm3_per_molecule_and_s": {"ωB97M-V": [-50.2, -42.3, -37.1, -33.4], "PW6B95-D3(BJ)": [-48.7, -41.1, -36.1, -32.5], "PBE0-D3(BJ)": [-47.5, -40.2, -35.3, -31.8], "r²SCAN-D4": [-46.2, -39.2, -34.5, -31.1], "range": [4.0, 3.1, 2.6, 2.3]}, "ωB97M-V_log10_chance_per_collision": [-41.0, -33.1, -27.9, -24.2], "ωB97M-V_limited_at_300_°C_by": "a saddle", "ωB97M-V_tunnelling_factor_at_the_highest_saddle": [3.8, 2.1, 1.7, 1.4]}, "doubts": ["A single product has to lose its energy in collisions, so at a reactor's low pressure the rate can be far lower, or the product may fall apart in another way.", "The singlet path has no rate, and may lie lower, so the real rate may be far higher than the one given.", "Some of these results are doubtful; see the notes after them."], "notes_on_the_results": {"caution": ["No singlet minimum was found for NiH(NH2)(PF3)3. In ωB97X-D3(BJ) every such start rearranged, the best to a form at least 320 kJ/mol lower, in which a new H–N bond has formed and a ligand has left the Ni. So the values below are for a high-lying triplet, and not for what the pair would really form."], "doubts": ["In ωB97X-D3(BJ) NiH(NH2)(PF3)3 has a singlet form at least 320 kJ/mol lower, in which a new H–N bond has formed and a ligand has left the Ni, so it may not last.", "The rate is the triplet path's, which the reactants in their lowest spins can reach only by a change of spin. That crossing wasn't calculated, and can make it far slower.", "The product's values are for its lowest isomer, whose new ligands are 142° apart. The path may end in a higher isomer that has them side by side, and no way between the two was sought."]}, "run_times": ["search over shapes, conformers and spins, with the learned potential OrbMol-v2, 3 runs (4 to 17 atoms): 12 to 97 s each on 4 vCPUs (AMD EPYC).", "ωB97X-D3(BJ) relaxations and vibrations, and single points in four functionals, in PySCF, 2 runs (13 to 17 atoms): 1,761 to 7,802 s each on 32 vCPUs (AMD EPYC).", "ωB97X-D3(BJ) relaxations and vibrations, and single points in four functionals, in PySCF (4 atoms): 16 s on 4 vCPUs (AMD EPYC).", "search for a reaction's path, with the learned potential OrbMol-v2, 4 runs (17 atoms): 266 to 754 s each on 16 vCPUs (AMD EPYC, Intel Xeon).", "ωB97X-D3(BJ) relaxation of a complex, its vibrations, and single points in four functionals, in PySCF (17 atoms): 2,019 s on 32 vCPUs (AMD EPYC).", "ωB97X-D3(BJ) saddle search and vibrations, and single points in four functionals, in PySCF (17 atoms): 4,223 s on 32 vCPUs (AMD EPYC)."]}